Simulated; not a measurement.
{"series": "Slip in NbAs-type NbAs", "what_changes": "the fault or slip", "about": "These values are gathered from the members' own records, and the series may have further members that aren't given here. A pair of members is compared in the methods that have both. The methods disagree on it if two put it in opposite orders, each by more than any stated margin, and it's otherwise too close to tell if one is within that margin. Signs are counted likewise. A percentage is null where the mean size is within the margin. Agreement between methods doesn't show that they're right.", "quantities": [{"quantity": "the highest energy on the straight path, in mJ/m²", "methods_and_checks": ["r²SCAN relaxed a member in the DFT code, with plane waves and PAW, and any other functional is a single point on that structure, scaled to its own volume but for HSE06 and TASK. The energy of slip hasn't been checked against measurements."], "members": [{"member": "slip by [0 1 0] on (0 0 1)", "r2SCAN": 1941.0, "PBEsol": 1831.0, "RPBE": 1705.0, "LDA": 1894.0}, {"member": "slip by [1 -1 0] on (0 0 1)", "r2SCAN": 1512.0, "PBEsol": 1574.0, "RPBE": 1370.0, "LDA": 1619.0}, {"member": "slip by [1 -1 0] on (1 1 2)", "r2SCAN": 2472.0, "PBEsol": 2442.0, "RPBE": 2169.0, "LDA": 2518.0}, {"member": "slip by [1 0 0] on (0 1 0)", "r2SCAN": 2295.0, "PBEsol": 2452.0, "RPBE": 2091.0, "LDA": 2529.0}], "agreement": {"margin": 5.0, "all methods": {"on_each_member's_sign": {"agree": 4, "disagree": 0}, "on_each_pair's_order": {"agree": 5, "disagree": 1}}, "PBEsol against r2SCAN": {"on_each_member's_sign": {"agree": 4, "disagree": 0}, "on_each_pair's_order": {"agree": 5, "disagree": 1}, "mean_difference": 19.8, "mean_absolute_difference_as_percent_of_the_mean_size": 4.4, "mean_absolute_difference_in_changes_between_members_as_percent_of_their_mean_size": 27.6}, "RPBE against r2SCAN": {"on_each_member's_sign": {"agree": 4, "disagree": 0}, "on_each_pair's_order": {"agree": 6, "disagree": 0}, "mean_difference": -221.0, "mean_absolute_difference_as_percent_of_the_mean_size": 10.8, "mean_absolute_difference_in_changes_between_members_as_percent_of_their_mean_size": 15.9}, "LDA against r2SCAN": {"on_each_member's_sign": {"agree": 4, "disagree": 0}, "on_each_pair's_order": {"agree": 5, "disagree": 1}, "mean_difference": 85.0, "mean_absolute_difference_as_percent_of_the_mean_size": 5.3, "mean_absolute_difference_in_changes_between_members_as_percent_of_their_mean_size": 28.0}}}, {"quantity": "the highest energy on the path that relaxes sideways, in mJ/m²", "methods_and_checks": ["r²SCAN relaxed a member in the DFT code, with plane waves and PAW, and any other functional is a single point on that structure, scaled to its own volume but for HSE06 and TASK. The energy of slip hasn't been checked against measurements."], "members": [{"member": "slip by [1 -1 0] on (0 0 1)", "r2SCAN": 1496.0, "PBEsol": 1525.0, "RPBE": 1346.0, "LDA": 1570.0}, {"member": "slip by [1 0 0] on (0 1 0)", "r2SCAN": 2040.0, "PBEsol": 2129.0, "RPBE": 1841.0, "LDA": 2193.0}], "agreement": {"margin": 5.0, "all methods": {"on_each_member's_sign": {"agree": 2, "disagree": 0}, "on_each_pair's_order": {"agree": 1, "disagree": 0}}, "PBEsol against r2SCAN": {"on_each_member's_sign": {"agree": 2, "disagree": 0}, "on_each_pair's_order": {"agree": 1, "disagree": 0}, "mean_difference": 59.0, "mean_absolute_difference_as_percent_of_the_mean_size": 3.3, "mean_absolute_difference_in_changes_between_members_as_percent_of_their_mean_size": 11.0}, "RPBE against r2SCAN": {"on_each_member's_sign": {"agree": 2, "disagree": 0}, "on_each_pair's_order": {"agree": 1, "disagree": 0}, "mean_difference": -174.0, "mean_absolute_difference_as_percent_of_the_mean_size": 9.9, "mean_absolute_difference_in_changes_between_members_as_percent_of_their_mean_size": 9.0}, "LDA against r2SCAN": {"on_each_member's_sign": {"agree": 2, "disagree": 0}, "on_each_pair's_order": {"agree": 1, "disagree": 0}, "mean_difference": 114.0, "mean_absolute_difference_as_percent_of_the_mean_size": 6.4, "mean_absolute_difference_in_changes_between_members_as_percent_of_their_mean_size": 14.5}}}]}